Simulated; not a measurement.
{"formula": "Y3(BO3)S3", "space_group": "P-1", "property": "Bader charges", "method": {"name": "r²SCAN, with Bader's analysis of the density", "program": "our DFT code", "known_error": "In our tests on over 100 crystals, our DFT code's and VASP's mean charges of an element differed by 0.01 e in the median, and by about 0.3 e at most, in perchlorates, where our DFT code's match a calculation with all the electrons."}, "notes": ["Sites are numbered by element in the order of the structure's list, and are given only where an element's atoms differ by 0.05 e or more.", "A Bader charge is not an oxidation state: in a salt it's usually smaller, and in an alloy it also counts how the atoms share the space.", "Our own script averages the atoms' charges, and gives any maximum of the density on a bond between two like atoms of a non-metal or metalloid to those atoms.", "The remaining notes are on the crystal's structure and ground state.", "The gap in r²SCAN is typically 20 to 30% too narrow, by our tests."], "structure": {"cell": {"a": 3.924, "b": 7.533, "c": 11.094, "alpha": 91.28, "beta": 91.25, "gamma": 90.41}, "sites": [["Y", "2i", 0.2307, 0.1287, 0.1784], ["Y", "2i", 0.2269, 0.7364, 0.5064], ["Y", "2i", 0.2633, 0.64, 0.1483], ["B", "2i", 0.3912, 0.0616, 0.6466], ["O", "2i", 0.2655, 0.1333, 0.5424], ["O", "2i", 0.277, 0.9006, 0.6865], ["O", "2i", 0.3182, 0.8625, 0.3021], ["S", "2i", 0.2376, 0.1257, 0.9178], ["S", "2i", 0.2511, 0.4425, 0.3601], ["S", "2i", 0.2528, 0.6164, 0.8954]], "relaxed_in": "r²SCAN", "starting_structure": "a guess, made by putting other elements into another crystal's structure, and relaxing or resizing it with learned potentials"}, "values": {"mean_charges_e": {"Y": 2.14, "B": 2.41, "O": -1.58, "S": -1.36}, "charges_of_unlike_sites_e": {"Y1": 2.14, "Y2": 2.2, "Y3": 2.07, "S1": -1.33, "S2": -1.39, "S3": -1.36}, "mean_basin_volumes_Å3": {"Y": 13.5, "B": 1.5, "O": 13.8, "S": 26.8}}, "ground_state": {"method": "r²SCAN", "program": "our DFT code", "energy_above_hull_meV_per_atom": 15, "magnetic_order": "none"}, "run_times": {"this_property": ["Our DFT code, r²SCAN single point with Bader charges (20 atoms, 120 k-points): 14 s on 16 vCPUs (AMD EPYC)."]}}